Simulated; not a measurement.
{"formula": "Y5Mn2C7", "space_group": "Cmmm", "property": "altermagnetism and spin splitting", "method": {"name": "r²SCAN", "program": "dft", "known_error": "Its classing of a given order agreed with a second analysis for all 137 antiferromagnets in our tests, so it is as sure as the calculated order and structure."}, "notes": ["The remaining notes are on the crystal's structure and ground state.", "r²SCAN can give a metal moments that are too large, or that the real one lacks, and can choose the wrong order."], "structure": {"cell": {"a": 7.86, "b": 14.459, "c": 3.496}, "sites": [["Y", "2a", 0, 0, 0], ["Y", "8q", 0.2073, 0.3669, 0.5], ["Mn", "4i", 0, 0.2104, 0], ["C", "2b", 0.5, 0, 0], ["C", "4e", 0.25, 0.25, 0], ["C", "4g", 0.3294, 0, 0], ["C", "4j", 0, 0.1256, 0.5]], "relaxed_in": "r²SCAN", "starting_structure": "a guess, made by putting other elements into a structure that a learned potential had relaxed, and scaling its cell"}, "values": {"is_altermagnet": false, "largest_spin_moment_within_a_sphere_μB": 2.6}, "ground_state": {"method": "r²SCAN", "program": "dft", "energy_above_hull_meV_per_atom": 61, "magnetic_order": "antiferromagnetic"}, "notes_on_the_results": {"notes": ["In the calculated order, spins are parallel out to 3.50 Å, and opposed in all of the Mn–Mn pairs at 4.09 Å and in all at 5.38 Å. The real crystal's pattern can be another.", "It isn't an altermagnet, since an inversion takes one spin's atoms to the other's, which makes the two spins' bands the same at every k-point. None of the orders that were searched is one."]}}